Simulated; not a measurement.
{"formula": "La3CuO", "space_group": "Pnma", "property": "plasma frequency and Fermi velocity", "method": {"name": "r²SCAN", "program": "The DFT code and BoltzTraP2 26.3.1", "known_error": "In our tests on 28 metals, its plasma frequencies missed the measured ones by 13% in the median and were mostly too high, most of all in the magnets Fe and FeSn, at 1.7 and 2.6 times the measured."}, "notes": ["BoltzTraP2 interpolated the bands from 525 irreducible k-points. The sums over the Fermi surface are at 300 K, without spin–orbit coupling. The plasma frequency is Drude's, unscreened. All electrons are taken to have one mean free path λ, which isn't calculated. Correlations that make electrons heavier are left out."], "values": {"plasma_frequency_eV": 2.02, "rms_fermi_velocity_1e5_m_per_s": 2.5, "resistivity_times_mean_free_path_1e-16_ohm_m2": 31.6, "lowest_plasma_frequency_eV": 1.86, "highest_plasma_frequency_eV": 2.19, "resistivity_times_mean_free_path_along_best_axis_1e-16_ohm_m2": 27.2, "resistivity_times_mean_free_path_along_worst_axis_1e-16_ohm_m2": 37.5}, "structure": {"cell": {"a": 7.235, "b": 10.101, "c": 6.687}, "sites": [["La", "4c", 0.0221, 0.25, 0.1258], ["La", "8d", 0.2025, 0.0562, 0.6948], ["Cu", "4c", 0.419, 0.25, 0.9456], ["O", "4a", 0, 0, 0]], "relaxed_in": "r²SCAN", "starting_structure": "a guess, made by putting other elements into another crystal's structure, and relaxing or resizing it with learned potentials"}, "ground_state": {"method": "r²SCAN", "program": "dft", "energy_above_hull_meV_per_atom": 12, "magnetic_order": "none"}, "notes_on_the_results": {"notes": ["The plasma frequency is 2.19 eV along a, 2.01 along c and 1.86 along b, with a root mean square of 2.02. On their own k-mesh, these sums have 0.61 states per eV and atom at the Fermi level.", "The resistivity times λ is 27.2 × 10⁻¹⁶ Ω m² along a, 31.8 along c and 37.5 along b, with a harmonic mean of 31.6."]}, "run_times": {"this_property": ["r²SCAN single point with band energies, 7 runs (20 atoms, 96 k-points): from 28 s (bands at 36 k-points) to 95 s (bands at 320 k-points) on 16 vCPUs (AMD EPYC), summing to 7.5 min.", "BoltzTraP2, band interpolation and Boltzmann transport, 4 runs (20 atoms, 12 bands): from 4 s (36 irreducible k-points) to 6 s (525 irreducible k-points) on 4 vCPUs (Intel Xeon), summing to 20 s.", "Together these used 2.0 vCPU-hours."]}}